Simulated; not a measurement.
{"title": "Ordered monolayers of R–SH (R = dodecyl) on bare WC(0001), ending in W", "method": "Plane-wave PAW DFT in VASP 6.6.1, at 0 K with no vibrations. rev-vdW-DF2 relaxed the structures, and r²SCAN+rVV10, optB88-vdW and BEEF-vdW are single points on those. The three vdW-DFs use VASP's recommended PAW datasets at 500 eV, and r²SCAN+rVV10 harder ones at 600 eV. The single points have real-space projectors, a dipole correction and on a metal a finer mesh of k-points than the relaxations. Smearing is Gaussian, of 0.15 eV on a metal and otherwise 0.03, and energies are extrapolated to none. At each density, rigid molecules with extended chains were packed from random starts, the learned potential PET-MAD-S with D3 relaxed and varied the best of those, and DFT relaxed the lowest few. The free molecule is the lowest of up to four conformers, with its chain extended. Where a layer seemed to lie too high it had a further start, which was built from a like layer with another tail or on a like face, or came from a longer search on the potential.", "known_errors": "This kind of calculation missed our marks against measured monolayers, each of which was compared at its measured density, or else at the one with the lowest energy per molecule. For 33 layers the change of work function was off by 0.5 to 0.6 eV (69 to 87%, by the functional), mostly too negative, which is about as poor as guessing one value. Only 8 of those were measured from a clean face, and there rev-vdW-DF2 was off by 0.4 eV (56%). The tilts of 22 were off by 23° (109%), mostly too large. The thicknesses of 13 were off by 18%, and the densities of 18 by 19%, both mostly too small. The energies are unchecked. A second, harder search of 55 random layers found a packing over 0.1 eV lower for 3 of them, by up to 0.3 eV (16%). It moved their changes of work function, which depend strongly on the packing, by about 0.14 eV (12%) on average, and by up to 1.6 eV. Finer k-points moved 16 layers' energies by at most 0.02 eV (0.3% on average). The layer is a perfect crystal with at most three molecules in its cell, on a flat face. So small a cell can space the heads unevenly, which overstates a layer's crowding. A real layer has disordered chains, domains and pinholes, and may rebuild the face, as thiolates do on Cu, Ag and Au by binding adatoms. The search started from the stated form of the head, with acidic protons free to move, so another form may be lower. No barrier to forming the layer, or to its falling apart, was calculated. The energies leave out the entropy that a gas loses on binding, and any solvent, so they don't by themselves say which density forms. ", "face": {"name": "bare WC(0001), ending in W", "made": "The slab was cut from the bulk crystal, with 7 atomic layers, and W outermost on both sides. The lowest 3 are held at the bulk's places. It keeps the lattice constants of r²SCAN+rVV10, and was relaxed again in each layer's own cell."}, "molecule": {"formula": "C₁₂H₂₆S", "smiles": "SCCCCCCCCCCCC", "R": "dodecyl"}, "equation": "R–SH → RS* + ½ H₂", "notation": "* marks what is on the face, and a negative energy is downhill from the clean face and the gas. A tilt is from the face's normal, and the thickness runs from the clean face's highest atom to each molecule's highest, both other than H, and is averaged over the cell's molecules. The change of work function is that of the vacuum level over the face, against that under the slab.", "layers": [{"molecules_per_nm²": 5.47, "area_per_molecule_Å²": 18.3, "molecules_in_the_cell": 2, "k_points": "6×9", "energy_of_the_equation_per_molecule_eV": {"rev-vdW-DF2": -3.12, "r²SCAN+rVV10": -3.21, "optB88-vdW": -3.47, "BEEF-vdW": -2.31}, "energy_per_area_in_rev-vdW-DF2_eV_per_nm²": -17.1, "change_of_work_function_eV": {"rev-vdW-DF2": -2.47, "r²SCAN+rVV10": -2.72, "optB88-vdW": -2.42, "BEEF-vdW": -2.38}, "work_function_of_the_clean_slab_eV": {"rev-vdW-DF2": 5.11, "r²SCAN+rVV10": 5.15, "optB88-vdW": 5.08, "BEEF-vdW": 5.09}, "tilt_of_each_tail_degrees": [29, 28], "thickness_Å": 15.6, "gauche_bonds_within_the_cell's_tails": 0, "each_molecule's_bonds_to_the_face_Å": ["S–W 2.43, S–W 2.45, S–W 2.61", "S–W 2.38, S–W 2.44, S–W 2.48"], "packings_relaxed_with_the_potential": 80, "DFT's_other_packings_above_it_eV_per_molecule": [0.03, 0.06]}, {"molecules_per_nm²": 4.55, "area_per_molecule_Å²": 22.0, "molecules_in_the_cell": 1, "k_points": "9×9", "energy_of_the_equation_per_molecule_eV": {"rev-vdW-DF2": -3.46, "r²SCAN+rVV10": -3.59, "optB88-vdW": -3.76, "BEEF-vdW": -2.75}, "energy_per_area_in_rev-vdW-DF2_eV_per_nm²": -15.7, "change_of_work_function_eV": {"rev-vdW-DF2": -2.27, "r²SCAN+rVV10": -2.55, "optB88-vdW": -2.23, "BEEF-vdW": -2.21}, "work_function_of_the_clean_slab_eV": {"rev-vdW-DF2": 5.12, "r²SCAN+rVV10": 5.15, "optB88-vdW": 5.07, "BEEF-vdW": 5.09}, "tilt_of_each_tail_degrees": [39], "thickness_Å": 13.7, "gauche_bonds_within_the_cell's_tails": 0, "each_molecule's_bonds_to_the_face_Å": ["S–W 2.42, S–W 2.42, S–W 2.67"], "packings_relaxed_with_the_potential": 55, "DFT's_other_packings_above_it_eV_per_molecule": [0.06, 0.16]}, {"molecules_per_nm²": 3.9, "area_per_molecule_Å²": 25.6, "molecules_in_the_cell": 2, "k_points": "4×8", "energy_of_the_equation_per_molecule_eV": {"rev-vdW-DF2": -3.53, "r²SCAN+rVV10": -3.67, "optB88-vdW": -3.79, "BEEF-vdW": -2.89}, "energy_per_area_in_rev-vdW-DF2_eV_per_nm²": -13.8, "change_of_work_function_eV": {"rev-vdW-DF2": -2.16, "r²SCAN+rVV10": -2.4, "optB88-vdW": -2.13, "BEEF-vdW": -2.09}, "work_function_of_the_clean_slab_eV": {"rev-vdW-DF2": 5.13, "r²SCAN+rVV10": 5.15, "optB88-vdW": 5.1, "BEEF-vdW": 5.11}, "tilt_of_each_tail_degrees": [44, 44], "thickness_Å": 12.9, "gauche_bonds_within_the_cell's_tails": 0, "each_molecule's_bonds_to_the_face_Å": ["S–W 2.41, S–W 2.41, S–W 2.72", "S–W 2.42, S–W 2.44, S–W 2.66"], "packings_relaxed_with_the_potential": 80, "DFT's_other_packings_above_it_eV_per_molecule": [0.1, 0.16]}], "between_the_densities": {"molecules_per_nm²_with_the_lowest_energy_per_molecule": {"rev-vdW-DF2": 3.9, "r²SCAN+rVV10": 3.9, "optB88-vdW": 3.9, "BEEF-vdW": 3.9}, "one_density_is_within_0.05_eV_of_the_lowest_in_every_method": true, "energy_of_each_added_molecule_eV": {"from 3.90 to 4.55 per nm²": {"rev-vdW-DF2": -3.0, "r²SCAN+rVV10": -3.1, "optB88-vdW": -3.6, "BEEF-vdW": -1.9}, "from 4.55 to 5.47 per nm²": {"rev-vdW-DF2": -1.5, "r²SCAN+rVV10": -1.3, "optB88-vdW": -2.0, "BEEF-vdW": -0.1}}, "note": "An added molecule's energy is a small difference between two layers, which magnifies their errors several times."}, "structure_of_one_layer": {"molecules_per_nm²": 4.55, "cell_Å": [[-2.518, -4.361, 0.0], [2.518, -4.361, 0.0], [0.0, 0.0, 42.0]], "atoms_Å": ["W 0.00 -5.81 1.00 held", "C -0.84 -1.45 2.42 held", "W 0.00 -5.81 3.83 held", "C -0.84 -1.45 5.27", "W 0.00 -5.81 6.69", "C -0.83 -1.45 8.12", "W 0.04 -5.78 9.50", "W 0.00 -2.91 1.00 held", "C 1.68 -2.91 2.42 held", "W 0.00 -2.91 3.83 held", "C 1.68 -2.91 5.27", "W -0.00 -2.91 6.69", "C 1.68 -2.91 8.16", "W -0.05 -2.92 9.50", "W 0.00 0.00 1.00 held", "C -0.84 -4.36 2.42 held", "W 0.00 0.00 3.83 held", "C -0.84 -4.36 5.27", "W -0.00 0.00 6.69", "C -0.85 -4.37 8.12", "W 0.01 -0.01 9.50", "S -0.97 -7.03 11.31", "C -0.26 -8.41 12.42", "C -1.41 -8.83 13.32", "C -1.03 -9.77 14.46", "C -2.29 -10.17 15.25", "C -2.03 -10.99 16.51", "C -3.33 -11.36 17.22", "C -3.14 -12.14 18.52", "C -4.46 -12.49 19.20", "C -4.29 -13.23 20.53", "C -5.61 -13.58 21.21", "C -5.43 -14.29 22.55", "C -6.76 -14.61 23.24", "H 0.58 -7.92 12.94", "H 0.14 -9.29 11.87", "H -2.18 -9.30 12.68", "H -1.88 -7.92 13.74", "H -0.53 -10.67 14.06", "H -0.31 -9.28 15.14", "H -2.84 -9.25 15.53", "H -2.97 -10.72 14.57", "H -1.48 -11.91 16.25", "H -1.38 -10.43 17.20", "H -3.97 -11.96 16.53", "H -3.91 -10.44 17.43", "H -2.51 -11.54 19.21", "H -2.57 -13.06 18.32", "H -5.04 -11.56 19.38", "H -5.08 -13.10 18.52", "H -3.67 -12.62 21.21", "H -3.71 -14.16 20.35", "H -6.22 -14.20 20.54", "H -6.19 -12.65 21.36", "H -4.82 -13.66 23.22", "H -4.86 -15.22 22.40", "H -7.39 -15.25 22.60", "H -7.33 -13.69 23.44", "H -6.61 -15.13 24.19"]}, "run_times": ["rev-vdW-DF2 relaxation of a molecule in VASP, with the learned potential PET-MAD-S choosing the steps, 2 runs (39 atoms): 254 to 431 s each on 32 vCPUs (AMD EPYC).", "single points of a molecule in VASP, in rev-vdW-DF2, optB88-vdW, BEEF-vdW (39 atoms): 370 s on 32 vCPUs (AMD EPYC).", "single points of a molecule in VASP, in r²SCAN+rVV10 (39 atoms): 375 s on 32 vCPUs (AMD EPYC).", "rev-vdW-DF2 relaxation of a molecule in VASP, with the learned potential PET-MAD-S choosing the steps (2 atoms): 160 s on 8 vCPUs (AMD EPYC).", "single points of a molecule in VASP, in rev-vdW-DF2, optB88-vdW, BEEF-vdW (2 atoms): 206 s on 8 vCPUs (AMD EPYC).", "single points of a molecule in VASP, in r²SCAN+rVV10 (2 atoms): 183 s on 8 vCPUs (AMD EPYC).", "search over packings with the learned potential PET-MAD-S and D3, 2 runs (111 to 125 atoms): 506 to 546 s each on 32 vCPUs (AMD EPYC).", "rev-vdW-DF2 relaxation in VASP, with the learned potential PET-MAD-S choosing the steps, 11 runs (59 to 125 atoms): 2,490 to 11,662 s each on 32 vCPUs (AMD EPYC, Intel Xeon).", "rev-vdW-DF2 relaxation in VASP, with the learned potential PET-MAD-S choosing the steps, 7 runs (21 to 49 atoms): 730 to 2,363 s each on 16 vCPUs (AMD EPYC, Intel Xeon).", "single points in VASP, in rev-vdW-DF2, optB88-vdW, BEEF-vdW, 3 runs (59 to 125 atoms): 2,306 to 3,169 s each on 32 vCPUs (AMD EPYC, Intel Xeon).", "single points in VASP, in r²SCAN+rVV10, 6 runs (21 to 125 atoms): 2,112 to 6,054 s each on 32 vCPUs (AMD EPYC, Intel Xeon).", "single points in VASP, in rev-vdW-DF2, with spin, 3 runs (59 to 125 atoms): 951 to 1,521 s each on 32 vCPUs (AMD EPYC, Intel Xeon).", "single points in VASP, in rev-vdW-DF2, optB88-vdW, BEEF-vdW, 3 runs (21 to 49 atoms): 2,379 to 3,627 s each on 16 vCPUs (AMD EPYC).", "search over packings with the learned potential PET-MAD-S and D3 (59 atoms): 204 s on 16 vCPUs (AMD EPYC)."]}